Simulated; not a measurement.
{"material": "I4/mcm Fe₂B(001) on Pna2₁ CdP₂(010)", "family": "metals on semiconductors and insulators", "design": {"substrate": "CdP2", "film": "Fe2B", "fit": 1}, "method": "One abrupt interface between two stoichiometric slabs in vacuum, at 0 K, with the film strained to the substrate. Indices are on the axes of each space group's standard setting. Each crystal was relaxed beforehand in r²SCAN+rVV10 in VASP. The learned potential PET-MAD ranked its faces and endings, and with D3 chose the arrangement, and but for magnetic metals and some other magnets set the film's thinning and inner displacements and each slab's far face, which DFT holds as they are. r²SCAN+rVV10 in our DFT code (PAW, 480 eV, dipole correction) relaxed up to 6 Å on each side of the interface, and the same atoms of each slab alone, for up to three pairs of endings. The values are those of the pair with the highest work of separation less the cost of its two cuts, which is the potential's less what the bare slabs gain in DFT. Band edges are those of the unstrained bulk crystals in HSE06, plus any spin–orbit shift from r²SCAN in VASP, lined up by the atoms' potentials in each slab's middle, and followed to the interface along any field there.", "check_against_measurements": {"summary": "The barriers were compared with published measurements on 249 pairs, whatever face was measured and with a pair's two barriers related by its measured gap, and were 0.45 eV off for electrons and 0.53 for holes (root mean square), with the largest misses on wide gaps. Their differences between two substrates under one metal beat predicting none, though for electrons only narrowly without the gaps of over 5 eV, but those between two metals on one substrate didn't: they were 0.44 eV off against 0.38, though 70% of those measured at 0.2 eV or more had the right sign. The works were compared with those of 62 pairs, mostly from liquid drops on ceramics or glass and then raised by 28% (the median by which the solid metals' calculated surface energies exceed their liquids' measured surface tensions), and were 0.76 J/m² too high on average, most of all on nitrides, SiC and diamond, and their differences were worse than predicting none (1.04 against 0.54 J/m²). The dipole is unchecked. Where two metals' barriers were calculated to differ by 0.65 eV or more, the measured difference was typically a third of that, so a ranking of metals is the calculation's, and may not hold in real contacts. The 25 electron barriers that were calculated at 0.6 eV or less, with 1.5 eV or more for holes, were 0.5 eV too low on average. About a fifth of the library was added after this comparison: most of its magnets, ordered alloys and semimetals, every crystal of over 24 atoms, and those with Pr, Nd or a noble gas. Eleven electron barriers with those metals, seven of them Cr's, were then 0.77 eV off, or 0.43 without Cr on BN, which was 2.2 eV too low. Three more were stopped unfinished.", "properties": {"electron barrier": {"bar": "missed, with an error in a change of substrate of 0.63 eV, against a bar of 0.40 and 1.31 for predicting no change", "least_change_taken_as_resolved": "0.65 eV"}, "hole barrier": {"bar": "missed, with an error in a change of substrate of 0.80 eV, against a bar of 0.40 and 1.71 for predicting no change", "least_change_taken_as_resolved": "0.8 eV"}}, "failed": {"a barrier's change between two metals on one substrate": "an error of 0.44 eV, against a bar of 0.40 and 0.38 for predicting no change", "work of separation": "an error in a change of 1.04 J/m², against a bar of 0.45 and 0.54 for predicting no change"}}, "known_limit": "Against measurements of liquid metals on crystals with a gap, this method's works of separation did worse than predicting no change. They are those of ideal, clean faces, and can be many times the measured ones, above all on diamond, SiC and nitrides.", "warnings": ["Nothing tests how far the two crystals would react in time, or whether this interface could be grown. Other faces, endings or oxygen contents can give very different values."], "caution": "Some of these results are doubtful; see the notes after them.", "substrate": {"formula": "CdP2", "space_group": "Pna2_1", "lattice_lengths_A": [9.919, 5.402, 5.17], "face": "(010)", "cells_in_the_ending": 1, "outer_planes_before_relaxing": "Cd, P at 0.9 Å, P at 1.8 Å, CdP at 2.6 Å (the cut goes through a plane of P₂, and leaves it partly filled, with P)", "on_the_relaxed_bare_face": "each element's outermost atom lies at a depth of 0.0 Å for Cd and 0.3 Å for P", "hse06_gap_eV": 2.12, "r2scan_rvv10_gap_without_spin_orbit_coupling_eV": 1.6, "spin_orbit_coupling_included": true, "bare_ionisation_energy_eV": 4.51, "bare_electron_affinity_eV": 2.39}, "film": {"formula": "Fe2B", "space_group": "I4/mcm", "lattice_lengths_A": [5.081, 5.081, 4.226], "face": "(001)", "cells_in_the_ending": 1, "outer_planes_before_relaxing": "B, Fe₄ at 1.1 Å, B₂ at 2.1 Å (the cut goes through a plane of B₂, and leaves it partly filled, with B)", "on_the_relaxed_bare_face": "each element's outermost atom lies at a depth of 0.0 Å for B and 0.7 Å for Fe", "note": "The lattice lengths are the unstrained crystal's, and the bare levels the strained film's.", "bare_work_function_eV": 5.28}, "fit": "2 cells of Fe₂B(001) on 1 of CdP₂(010), with [010] along [001], in 51.3 Å² and 114 atoms; the film is strained by +1.8% and −2.4% in the plane and +0.4% along its normal", "values": {"electron_barrier_eV": 1.32, "hole_barrier_eV": 0.8, "work_of_separation_J_per_m2": 2.11, "shortest_distance_across_A": 1.97, "interface_dipole_eV": 1.57}, "standard_errors": {}, "definitions": {"electron_barrier_eV": "The substrate's conduction edge less the Fermi level.", "hole_barrier_eV": "The Fermi level less the substrate's valence edge.", "work_of_separation_J_per_m2": "The energy to part the interface into two relaxed slabs, with the film still strained.", "shortest_distance_across_A": "The shortest distance between an atom of the substrate and one of the film.", "interface_dipole_eV": "How far joining raises the film's levels against the substrate's, from where a common vacuum level puts them."}, "search": ["the learned potential PET-MAD, with D3's dispersion, relaxed 32 placings of 3 pairs of endings, and has a work of separation of 3.09 J/m² for this one", "CdP₂ ends, before relaxing and in one cell of its face, in Cd, P at 0.9 Å, P at 1.8 Å, CdP at 2.6 Å (the cut goes through a plane of P₂, and leaves it partly filled, with P)", "Fe₂B ends, before relaxing and in one cell of its face, in B, Fe₄ at 1.1 Å, B₂ at 2.1 Å (the cut goes through a plane of B₂, and leaves it partly filled, with B)", "the potential has no spin, and was given Cr in place of Fe", "in the search, ferromagnetic Fe₂B kept its bulk's structure throughout"], "other_endings": ["in the same DFT with Fe₂B ending in Fe₄, B₂ at 1.1 Å, Fe₄ at 2.1 Å, which ranks 0.09 J/m² behind: electron barrier 0.60 eV, hole barrier 1.52 eV, dipole +1.79 eV and work of separation 2.42 J/m², with a bare work function of 4.79 eV for Fe₂B and Fe–P nearest across (its joined cell's furthest atom, of Cd, moved 4.65 Å; less sure, for a field in a slab and a rearranged joined cell)", "in the same DFT with Fe₂B ending in B₂, Fe₄ at 1.1 Å, B₂ at 2.1 Å, which ranks 0.38 J/m² behind: electron barrier 1.28 eV, hole barrier 0.83 eV, dipole +1.76 eV and work of separation 1.36 J/m², with a bare work function of 5.43 eV for Fe₂B and B–P nearest across (its joined cell's furthest atom, of Cd, moved 2.79 Å; less sure, for a rearranged joined cell)"], "bonding": "shortest distance across 1.97 Å (B–P, the film's atom first); contacts within 1.17 times their covalent radii and 0.7 Å of both atoms' shortest: B–P 3.9 per nm² at 1.97–2.17 Å, Fe–P 19.5 per nm² at 2.22–2.51 Å, B–Cd 1.9 per nm² at 2.54 Å, Fe–Cd 9.7 per nm² at 2.76–3.07 Å", "structure": {"cell_A": [[5.17, 0.0, 0.0], [0.0, 9.919, 0.0], [0.0, 0.0, 46.08]], "symbols": "Cd P P P Cd P P Cd P P Cd P P Cd P P Cd P P Cd P P Cd P P Cd P P Cd P P Cd P P Cd P P Cd P P P Cd B Fe Fe Fe Fe B B Fe Fe Fe Fe B B Fe Fe Fe Fe B B Fe Fe Fe Fe B B Fe Fe Fe Fe B B Fe Fe Fe Fe B B Fe Fe Fe Fe B B Fe Fe Fe Fe B B Fe Fe Fe Fe B B Fe Fe Fe Fe B B Fe Fe Fe Fe B B Fe Fe Fe Fe B", "substrate_atoms": 42, "positions_from_the_learned_potential_A": [[5.04, 1.21, 7.1], [3.16, 9.59, 7.52], [1.86, 1.17, 8.58], [4.42, 8.57, 8.98], [2.39, 3.35, 9.75], [0.7, 9.91, 10.02], [0.67, 5.18, 10.14], [2.64, 8.37, 10.85], [4.42, 3.81, 11.19], [1.77, 6.15, 11.75], [5.16, 1.51, 12.0], [3.34, 4.93, 12.71], [3.36, 9.86, 12.92], [0.0, 6.48, 13.61], [1.79, 1.19, 13.83], [4.38, 8.73, 14.46], [2.59, 3.44, 14.69], [0.77, 0.06, 15.37], [0.77, 5.02, 15.62], [2.59, 8.4, 16.31], [4.38, 3.77, 16.53], [1.79, 6.15, 17.17], [0.0, 1.52, 17.39], [3.36, 4.9, 18.07], [3.36, 9.86, 18.32], [0.0, 6.48, 19.01], [1.79, 1.19, 19.23], [4.38, 8.73, 19.87], [2.59, 3.44, 20.09], [0.81, 0.03, 20.79], [0.77, 5.04, 21.02], [2.67, 8.28, 21.7], [4.34, 3.82, 21.9], [1.78, 6.11, 22.62], [5.05, 1.53, 22.72], [3.28, 4.75, 23.53], [2.94, 0.11, 23.54], [0.01, 6.26, 24.53], [0.96, 4.1, 25.93], [3.84, 9.65, 25.48], [0.16, 2.11, 25.4], [1.16, 8.93, 25.13], [0.91, 3.99, 38.98], [0.05, 7.3, 37.92], [1.78, 5.64, 37.92], [2.64, 8.12, 37.92], [4.36, 4.82, 37.92], [3.5, 6.47, 36.86], [0.91, 3.99, 36.86], [2.64, 4.82, 35.8], [4.36, 8.12, 35.8], [0.05, 5.64, 35.8], [1.78, 7.3, 35.8], [0.91, 8.95, 34.74], [3.5, 6.47, 34.74], [0.05, 7.3, 33.68], [1.78, 5.64, 33.68], [2.64, 8.12, 33.68], [4.36, 4.82, 33.68], [3.5, 6.47, 32.62], [0.91, 8.95, 32.62], [2.64, 4.82, 31.56], [4.36, 8.12, 31.56], [0.05, 5.64, 31.56], [1.78, 7.3, 31.56], [0.91, 8.95, 30.5], [3.5, 6.47, 30.5], [0.05, 7.3, 29.44], [1.78, 5.64, 29.44], [2.64, 8.12, 29.44], [4.36, 4.82, 29.44], [3.5, 6.47, 28.38], [0.91, 8.95, 28.38], [2.64, 4.82, 27.32], [4.36, 8.12, 27.32], [0.05, 5.64, 27.32], [1.78, 7.3, 27.32], [3.5, 6.47, 26.26], [0.91, 8.95, 38.98], [0.05, 2.34, 37.92], [1.78, 0.68, 37.92], [2.64, 3.16, 37.92], [4.36, 9.78, 37.92], [3.5, 1.51, 36.86], [0.91, 8.95, 36.86], [2.64, 9.78, 35.8], [4.36, 3.16, 35.8], [0.05, 0.68, 35.8], [1.78, 2.34, 35.8], [0.91, 3.99, 34.74], [3.5, 1.51, 34.74], [0.05, 2.34, 33.68], [1.78, 0.68, 33.68], [2.64, 3.16, 33.68], [4.36, 9.78, 33.68], [3.5, 1.51, 32.62], [0.91, 3.99, 32.62], [2.64, 9.78, 31.56], [4.36, 3.16, 31.56], [0.05, 0.68, 31.56], [1.78, 2.34, 31.56], [0.91, 3.99, 30.5], [3.5, 1.51, 30.5], [0.05, 2.34, 29.44], [1.78, 0.68, 29.44], [2.64, 3.16, 29.44], [4.36, 9.78, 29.44], [3.5, 1.51, 28.38], [0.91, 3.99, 28.38], [2.64, 9.78, 27.32], [4.36, 3.16, 27.32], [0.05, 0.68, 27.32], [1.78, 2.34, 27.32], [3.5, 1.51, 26.26]], "relaxed_positions_A": [[5.04, 1.21, 7.1], [3.16, 9.59, 7.52], [1.86, 1.17, 8.58], [4.42, 8.57, 8.98], [2.39, 3.35, 9.75], [0.7, 9.91, 10.02], [0.67, 5.18, 10.14], [2.64, 8.37, 10.85], [4.42, 3.81, 11.19], [1.77, 6.15, 11.75], [5.16, 1.51, 12.0], [3.34, 4.93, 12.71], [3.36, 9.86, 12.92], [0.0, 6.48, 13.61], [1.79, 1.19, 13.83], [4.38, 8.73, 14.46], [2.59, 3.44, 14.69], [0.77, 0.06, 15.37], [0.77, 5.02, 15.62], [2.59, 8.4, 16.31], [4.38, 3.77, 16.53], [1.79, 6.15, 17.17], [0.0, 1.52, 17.39], [3.36, 4.9, 18.07], [3.36, 9.86, 18.32], [0.0, 6.48, 19.01], [1.79, 1.19, 19.23], [4.38, 8.73, 19.87], [2.59, 3.44, 20.09], [0.8, 0.03, 20.8], [0.75, 5.05, 21.02], [2.66, 8.3, 21.7], [4.33, 3.82, 21.9], [1.74, 6.13, 22.63], [5.11, 1.56, 22.77], [3.18, 4.71, 23.53], [2.89, 0.16, 23.57], [-0.18, 6.23, 24.52], [1.02, 4.16, 25.83], [3.8, 9.71, 25.51], [0.2, 2.14, 25.46], [1.18, 8.76, 25.05], [0.93, 3.98, 38.96], [0.07, 7.29, 37.9], [1.79, 5.63, 37.9], [2.65, 8.11, 37.9], [4.38, 4.81, 37.9], [3.52, 6.46, 36.84], [0.93, 3.98, 36.84], [2.65, 4.81, 35.78], [4.38, 8.11, 35.78], [0.07, 5.63, 35.78], [1.79, 7.29, 35.78], [0.93, 8.94, 34.72], [3.52, 6.46, 34.72], [0.07, 7.29, 33.66], [1.79, 5.63, 33.66], [2.65, 8.11, 33.66], [4.38, 4.81, 33.66], [3.52, 6.46, 32.6], [0.93, 8.94, 32.6], [2.64, 4.79, 31.54], [4.4, 8.12, 31.53], [0.07, 5.63, 31.54], [1.79, 7.28, 31.54], [0.93, 8.95, 30.45], [3.52, 6.46, 30.51], [0.04, 7.29, 29.4], [1.8, 5.66, 29.43], [2.66, 8.11, 29.44], [4.36, 4.81, 29.43], [3.53, 6.49, 28.4], [0.93, 8.94, 28.47], [2.62, 4.83, 27.33], [4.52, 8.12, 27.1], [0.04, 5.61, 27.3], [1.84, 7.33, 27.32], [3.51, 6.44, 26.57], [0.93, 8.94, 38.96], [0.07, 2.33, 37.9], [1.79, 0.67, 37.9], [2.65, 3.15, 37.9], [4.38, 9.77, 37.9], [3.52, 1.5, 36.84], [0.93, 8.94, 36.84], [2.65, 9.77, 35.78], [4.38, 3.15, 35.78], [0.07, 0.67, 35.78], [1.79, 2.33, 35.78], [0.93, 3.98, 34.72], [3.52, 1.5, 34.72], [0.07, 2.33, 33.66], [1.79, 0.67, 33.66], [2.65, 3.15, 33.66], [4.38, 9.77, 33.66], [3.52, 1.5, 32.6], [0.93, 3.98, 32.6], [2.64, 9.75, 31.55], [4.39, 3.17, 31.54], [0.07, 0.67, 31.54], [1.8, 2.33, 31.54], [0.93, 3.98, 30.44], [3.52, 1.5, 30.53], [0.05, 2.3, 29.42], [1.82, 0.71, 29.44], [2.66, 3.13, 29.4], [4.37, 9.78, 29.41], [3.51, 1.49, 28.3], [0.91, 3.98, 28.48], [2.56, 9.72, 27.35], [4.4, 3.19, 27.29], [0.13, 0.63, 27.31], [1.84, 2.39, 27.2], [3.55, 1.49, 26.46]], "largest_force_eV_per_A": 0.066}, "notes_on_the_results": {"warnings": ["CdP₂'s bare levels, and so the dipole, are those of its partly filled plane, and may be far from a real surface's. So may the line-up, where the crystals hardly bond.", "The joined cell has rearranged, moving an atom of P in CdP₂ by 3.3 Å, and another search could end elsewhere.", "The crystals have begun to react or mix, and the values include that. These atoms have lost at least half of their shortest bonds to their own crystal, and are bonded to the other: 1 P of CdP₂ (from P to Fe) and 1 P of CdP₂ (from P to B)."]}, "run_times": ["structure search with the learned potential PET-MAD and D3 (114 atoms): 304 s on 16 vCPUs (AMD EPYC).", "r²SCAN+rVV10 potentials and edges of a bulk crystal in our DFT code (12 atoms): 7 s on 16 vCPUs (AMD EPYC).", "HSE06 band edges of a bulk crystal in our DFT code (12 atoms): 13 s on 16 vCPUs (AMD EPYC).", "r²SCAN+rVV10 relaxation of a slab in our DFT code, 8 runs (42 to 114 atoms): 52 to 4,341 s each on 16 vCPUs (Intel Xeon).", "r²SCAN+rVV10 single point of a slab in our DFT code, 5 runs (42 to 114 atoms): 59 to 1,364 s each on 16 vCPUs (Intel Xeon).", "r²SCAN+rVV10 single point of a slab in our DFT code, 2 runs (114 atoms): 346 to 365 s each on 60 vCPUs (AMD EPYC, Intel Xeon).", "r²SCAN+rVV10 single point of a slab in our DFT code, with no result as it stopped with an error, 4 runs: 457 to 767 s each on 16 vCPUs (Intel Xeon)."]}